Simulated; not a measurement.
{"series": "Adsorption of N on AlN(10-10)", "what_changes": "how the surface is ended", "about": "These values are gathered from the members' own records, and the series may have further members that aren't given here. A pair of members is compared in the methods that have both. The methods disagree on it if two put it in opposite orders, each by more than any stated margin, and it's otherwise too close to tell if one is within that margin. Signs are counted likewise. A percentage is null where the mean size is within the margin. Agreement between methods doesn't show that they're right.", "quantities": [{"quantity": "adsorption energy, in eV", "methods_and_checks": ["Plane-wave PAW DFT, with one adsorbate in a periodic slab's cell. A learned potential proposed the poses, r²SCAN+rVV10 relaxed the best, and the other functionals took its lowest structure, which they relaxed again on metals and left as it was elsewhere, so another form may be lower in them. Each value is for the lowest structure found in which the adsorbate stays whole, counted from the clean slab and the free adsorbate, and is negative for binding. A member that reacted in every start, or in effect in its lowest structure, is missing. Reactions weren't searched for and no barrier was calculated, so a member with no remark on a lower product may be only metastable too. Members can also differ in their cell, as each one's coverage shows, and unlike surfaces in their slab's thickness and in how fully they're ended."], "members": [{"member": "bare AlN(10-10)", "note": "1.1 per nm²; N bonded to the surface's Al at 1.86 Å; its class is unchecked against measurements", "r²SCAN+rVV10": -2.55, "rev-vdW-DF2": -2.81, "RPBE-D3": -2.69, "HSE06-D3": -2.64, "ωB97M-V": -2.46}, {"member": "AlN(10-10), with one F on each top Al and one H on each top N", "note": "1.1 per nm²; N bonded to the surface's N at 1.39 Å, with 3 Al–N bonds of the slab opened, reaching below the outermost atoms; its class is unchecked against measurements", "r²SCAN+rVV10": -1.86, "rev-vdW-DF2": -2.22, "RPBE-D3": -2.02, "HSE06-D3": -1.91, "ωB97M-V": -1.78}, {"member": "AlN(10-10), with one NH₂ on each top Al and one H on each top N", "note": "1.1 per nm²; no bond to the surface; the search also met a lower product of a reaction, at -2.45 eV in r²SCAN+rVV10; its class is unchecked against measurements", "r²SCAN+rVV10": -0.19, "rev-vdW-DF2": -0.23, "RPBE-D3": -0.21, "HSE06-D3": -0.11, "ωB97M-V": -0.12}, {"member": "AlN(10-10), with one OH on each top Al and one H on each top N", "note": "1.1 per nm²; N bonded to the surface's N at 1.39 Å, with 3 Al–N bonds of the slab opened, reaching below the outermost atoms; counted from a metastable form of the clean slab; its class is unchecked against measurements", "r²SCAN+rVV10": -1.73, "rev-vdW-DF2": -2.1, "RPBE-D3": -1.88, "HSE06-D3": -1.77, "ωB97M-V": -1.66}], "agreement": {"margin": 0.05, "all methods": {"on_each_member's_sign": {"agree": 4, "disagree": 0}, "on_each_pair's_order": {"agree": 6, "disagree": 0}}, "rev-vdW-DF2 against r²SCAN+rVV10": {"on_each_member's_sign": {"agree": 4, "disagree": 0}, "on_each_pair's_order": {"agree": 6, "disagree": 0}, "mean_difference": -0.258, "mean_absolute_difference_as_percent_of_the_mean_size": 16.3, "mean_absolute_difference_in_changes_between_members_as_percent_of_their_mean_size": 15.1}, "RPBE-D3 against r²SCAN+rVV10": {"on_each_member's_sign": {"agree": 4, "disagree": 0}, "on_each_pair's_order": {"agree": 6, "disagree": 0}, "mean_difference": -0.117, "mean_absolute_difference_as_percent_of_the_mean_size": 7.4, "mean_absolute_difference_in_changes_between_members_as_percent_of_their_mean_size": 6.0}, "HSE06-D3 against r²SCAN+rVV10": {"on_each_member's_sign": {"agree": 4, "disagree": 0}, "on_each_pair's_order": {"agree": 6, "disagree": 0}, "mean_difference": -0.025, "mean_absolute_difference_as_percent_of_the_mean_size": 4.1, "mean_absolute_difference_in_changes_between_members_as_percent_of_their_mean_size": 7.2}, "ωB97M-V against r²SCAN+rVV10": {"on_each_member's_sign": {"agree": 4, "disagree": 0}, "on_each_pair's_order": {"agree": 6, "disagree": 0}, "mean_difference": 0.0775, "mean_absolute_difference_as_percent_of_the_mean_size": 4.9, "mean_absolute_difference_in_changes_between_members_as_percent_of_their_mean_size": 1.0}}}]}